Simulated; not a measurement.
{"series": "Slip in MAX-phase Ti2AlN", "what_changes": "the fault or slip", "about": "These values are gathered from the members' own records, and the series may have further members that aren't given here. A pair of members is compared in the methods that have both. The methods disagree on it if two put it in opposite orders, each by more than any stated margin, and it's otherwise too close to tell if one is within that margin. Signs are counted likewise. A percentage is null where the mean size is within the margin. Agreement between methods doesn't show that they're right.", "quantities": [{"quantity": "the highest energy on the straight path, in mJ/m²", "methods_and_checks": ["r²SCAN relaxed a member in the DFT code, with plane waves and PAW, and any other functional is a single point on that structure, scaled to its own volume but for HSE06 and TASK. The energy of slip hasn't been checked against measurements."], "members": [{"member": "slip by 1/3[1 1 -2 0] on (0 0 0 1)", "r2SCAN": 1767.0, "PBEsol": 1687.0, "RPBE": 1560.0, "LDA": 1731.0}, {"member": "slip by 1/3[2 -1 -1 0] on (0 1 -1 0)", "r2SCAN": 3090.0, "PBEsol": 3100.0, "RPBE": 2753.0, "LDA": 3205.0}], "agreement": {"margin": 5.0, "all methods": {"on_each_member's_sign": {"agree": 2, "disagree": 0}, "on_each_pair's_order": {"agree": 1, "disagree": 0}}, "PBEsol against r2SCAN": {"on_each_member's_sign": {"agree": 2, "disagree": 0}, "on_each_pair's_order": {"agree": 1, "disagree": 0}, "mean_difference": -35.0, "mean_absolute_difference_as_percent_of_the_mean_size": 1.9, "mean_absolute_difference_in_changes_between_members_as_percent_of_their_mean_size": 6.8}, "RPBE against r2SCAN": {"on_each_member's_sign": {"agree": 2, "disagree": 0}, "on_each_pair's_order": {"agree": 1, "disagree": 0}, "mean_difference": -272.0, "mean_absolute_difference_as_percent_of_the_mean_size": 11.2, "mean_absolute_difference_in_changes_between_members_as_percent_of_their_mean_size": 9.8}, "LDA against r2SCAN": {"on_each_member's_sign": {"agree": 2, "disagree": 0}, "on_each_pair's_order": {"agree": 1, "disagree": 0}, "mean_difference": 39.5, "mean_absolute_difference_as_percent_of_the_mean_size": 3.1, "mean_absolute_difference_in_changes_between_members_as_percent_of_their_mean_size": 11.4}}}]}